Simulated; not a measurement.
{"series": "Single impacts of He at 25 eV on fluorinated monoclinic HfO₂(-111), with 18.3 F per nm², along the normal", "what_changes": "the aim", "about": "These values are gathered from the members' own records, and the series may have further members that aren't given here. A pair of members is compared in the methods that have both. The methods disagree on it if two put it in opposite orders, each by more than any stated margin, and it's otherwise too close to tell if one is within that margin. Signs are counted likewise. A percentage is null where the mean size is within the margin. Agreement between methods doesn't show that they're right.", "quantities": [{"quantity": "the projectile's greatest depth beneath the host's highest atom, in Å", "methods_and_checks": ["Each value is from one trajectory of a neutral atom into a slab at rest, by Born–Oppenheimer dynamics in VASP in the functional that is named. It hasn't been checked against measurements."], "members": [{"member": "a point 0.1 Å from the highest Hf atom", "r²SCAN": -1.6}, {"member": "point 1 of an evenly scattered sequence", "note": "Its own record lists a doubt.", "r²SCAN": 6.48}]}, {"quantity": "the greatest kinetic energy of any of the slab's atoms, in eV", "methods_and_checks": ["Each value is from one trajectory of a neutral atom into a slab at rest, by Born–Oppenheimer dynamics in VASP in the functional that is named. It hasn't been checked against measurements."], "members": [{"member": "a point 0.1 Å from the highest Hf atom", "r²SCAN": 6.14}, {"member": "point 1 of an evenly scattered sequence", "note": "Its own record lists a doubt.", "r²SCAN": 3.24}]}, {"quantity": "the potential energy at the step with the greatest force on the projectile, in eV", "methods_and_checks": ["Single points in VASP on structures from one r²SCAN trajectory for each member, counted from the slab at rest and the projectile far away. All the methods share those structures, and what an impact leaves is partly chance, so their agreement doesn't make a jump between members a trend. No such energy has been checked against a measurement."], "members": [{"member": "a point 0.1 Å from the highest Hf atom", "r²SCAN": 14.4, "r²SCAN+rVV10": 14.36, "PBEsol": 13.7, "RPBE": 14.36}, {"member": "point 1 of an evenly scattered sequence", "note": "Its own record lists a doubt.", "r²SCAN": 16.81, "r²SCAN+rVV10": 16.74, "PBEsol": 16.03, "RPBE": 17.14}], "agreement": {"margin": 0.2, "all methods": {"on_each_member's_sign": {"agree": 2, "disagree": 0}, "on_each_pair's_order": {"agree": 1, "disagree": 0}}, "r²SCAN+rVV10 against r²SCAN": {"on_each_member's_sign": {"agree": 2, "disagree": 0}, "on_each_pair's_order": {"agree": 1, "disagree": 0}, "mean_difference": -0.055, "mean_absolute_difference_as_percent_of_the_mean_size": 0.4, "mean_absolute_difference_in_changes_between_members_as_percent_of_their_mean_size": 1.2}, "PBEsol against r²SCAN": {"on_each_member's_sign": {"agree": 2, "disagree": 0}, "on_each_pair's_order": {"agree": 1, "disagree": 0}, "mean_difference": -0.74, "mean_absolute_difference_as_percent_of_the_mean_size": 4.7, "mean_absolute_difference_in_changes_between_members_as_percent_of_their_mean_size": 3.3}, "RPBE against r²SCAN": {"on_each_member's_sign": {"agree": 2, "disagree": 0}, "on_each_pair's_order": {"agree": 1, "disagree": 0}, "mean_difference": 0.145, "mean_absolute_difference_as_percent_of_the_mean_size": 1.2, "mean_absolute_difference_in_changes_between_members_as_percent_of_their_mean_size": 15.4}}}]}